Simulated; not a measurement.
{"material": "Fd-3m LaMg₂(100) on Fm-3m NaF(100)", "family": "metals on semiconductors and insulators", "design": {"substrate": "NaF", "film": "LaMg2", "fit": 1}, "method": "One abrupt interface between two stoichiometric slabs in vacuum, at 0 K, with the film strained to the substrate. Indices are on the axes of each space group's standard setting. Each crystal was relaxed beforehand in r²SCAN+rVV10 in VASP. The learned potential PET-MAD ranked its faces and endings, and with D3 chose the arrangement, and but for magnetic metals and some other magnets set the film's thinning and inner displacements and each slab's far face, which DFT holds as they are. r²SCAN+rVV10 in our DFT code (PAW, 480 eV, dipole correction) relaxed up to 6 Å on each side of the interface, and the same atoms of each slab alone, for up to three pairs of endings. The values are those of the pair with the highest work of separation less the cost of its two cuts, which is the potential's less what the bare slabs gain in DFT. Band edges are those of the unstrained bulk crystals in HSE06, plus any spin–orbit shift from r²SCAN in VASP, lined up by the atoms' potentials in each slab's middle, and followed to the interface along any field there.", "check_against_measurements": {"summary": "The barriers were compared with published measurements on 249 pairs, whatever face was measured and with a pair's two barriers related by its measured gap, and were 0.45 eV off for electrons and 0.53 for holes (root mean square), with the largest misses on wide gaps. Their differences between two substrates under one metal beat predicting none, though for electrons only narrowly without the gaps of over 5 eV, but those between two metals on one substrate didn't: they were 0.44 eV off against 0.38, though 70% of those measured at 0.2 eV or more had the right sign. The works were compared with those of 62 pairs, mostly from liquid drops on ceramics or glass and then raised by 28% (the median by which the solid metals' calculated surface energies exceed their liquids' measured surface tensions), and were 0.76 J/m² too high on average, most of all on nitrides, SiC and diamond, and their differences were worse than predicting none (1.04 against 0.54 J/m²). The dipole is unchecked. Where two metals' barriers were calculated to differ by 0.65 eV or more, the measured difference was typically a third of that, so a ranking of metals is the calculation's, and may not hold in real contacts. The 25 electron barriers that were calculated at 0.6 eV or less, with 1.5 eV or more for holes, were 0.5 eV too low on average. About a fifth of the library was added after this comparison: most of its magnets, ordered alloys and semimetals, every crystal of over 24 atoms, and those with Pr, Nd or a noble gas. Eleven electron barriers with those metals, seven of them Cr's, were then 0.77 eV off, or 0.43 without Cr on BN, which was 2.2 eV too low. Three more were stopped unfinished.", "properties": {"electron barrier": {"bar": "missed, with an error in a change of substrate of 0.63 eV, against a bar of 0.40 and 1.31 for predicting no change", "least_change_taken_as_resolved": "0.65 eV"}, "hole barrier": {"bar": "missed, with an error in a change of substrate of 0.80 eV, against a bar of 0.40 and 1.71 for predicting no change", "least_change_taken_as_resolved": "0.8 eV"}}, "failed": {"a barrier's change between two metals on one substrate": "an error of 0.44 eV, against a bar of 0.40 and 0.38 for predicting no change", "work of separation": "an error in a change of 1.04 J/m², against a bar of 0.45 and 0.54 for predicting no change"}}, "known_limit": "Against measurements of liquid metals on crystals with a gap, this method's works of separation did worse than predicting no change. They are those of ideal, clean faces, and can be many times the measured ones, above all on diamond, SiC and nitrides. Our DFT code often warns that a k-mesh, which is shifted off Γ, lacks the crystal's symmetry. For 107 bulk crystals with that warning, the HSE06 gaps were within 0.1 eV of VASP's. Its effect on the slabs is untested.", "warnings": ["Nothing tests how far the two crystals would react in time, or whether this interface could be grown. Other faces, endings or oxygen contents can give very different values."], "substrate": {"formula": "NaF", "space_group": "Fm-3m", "lattice_lengths_A": [4.546, 4.546, 4.546], "face": "(100)", "cells_in_the_ending": 1, "outer_planes_before_relaxing": "NaF, NaF at 2.3 Å", "on_the_relaxed_bare_face": "each element's outermost atom lies at a depth of 0.0 Å for F and 0.0 Å for Na", "hse06_gap_eV": 8.84, "r2scan_rvv10_gap_without_spin_orbit_coupling_eV": 7.39, "spin_orbit_coupling_included": false, "bare_ionisation_energy_eV": 8.34, "bare_electron_affinity_eV": -0.49}, "film": {"formula": "LaMg2", "space_group": "Fd-3m", "lattice_lengths_A": [8.759, 8.759, 8.759], "face": "(100)", "cells_in_the_ending": 1, "outer_planes_before_relaxing": "Mg₂, La at 1.1 Å, Mg₂ at 2.2 Å", "on_the_relaxed_bare_face": "each element's outermost atom lies at a depth of 0.0 Å for Mg and 1.0 Å for La", "note": "The lattice lengths are the unstrained crystal's, and the bare levels the strained film's.", "bare_work_function_eV": 3.47}, "fit": "1 cell of LaMg₂(100) on 4 of NaF(100), with [01-1] along [011], in 41.3 Å² and 82 atoms; the film is strained by +3.8% and +3.8% in the plane and −1.7% along its normal", "values": {"electron_barrier_eV": 1.88, "hole_barrier_eV": 6.96, "work_of_separation_J_per_m2": 0.51, "shortest_distance_across_A": 2.11, "interface_dipole_eV": 2.09}, "standard_errors": {}, "definitions": {"electron_barrier_eV": "The substrate's conduction edge less the Fermi level.", "hole_barrier_eV": "The Fermi level less the substrate's valence edge.", "work_of_separation_J_per_m2": "The energy to part the interface into two relaxed slabs, with the film still strained.", "shortest_distance_across_A": "The shortest distance between an atom of the substrate and one of the film.", "interface_dipole_eV": "How far joining raises the film's levels against the substrate's, from where a common vacuum level puts them."}, "search": ["the learned potential PET-MAD, with D3's dispersion, relaxed 30 placings of 3 pairs of endings, and has a work of separation of 0.86 J/m² for this one", "NaF ends, before relaxing and in one cell of its face, in NaF, NaF at 2.3 Å", "LaMg₂ ends, before relaxing and in one cell of its face, in Mg₂, La at 1.1 Å, Mg₂ at 2.2 Å"], "other_endings": ["in the same DFT with LaMg₂ ending in La, Mg₂ at 1.1 Å, La at 2.2 Å, which ranks 0.04 J/m² behind: electron barrier 1.83 eV, hole barrier 7.01 eV, dipole +1.66 eV and work of separation 0.46 J/m², with a bare work function of 3.00 eV for LaMg₂ and La–F nearest across (its joined cell's furthest atom, of F, moved 0.48 Å)", "in the same DFT with LaMg₂ ending in Mg, La at 1.1 Å, Mg₂ at 2.2 Å (the cut goes through a plane of Mg₂, and leaves it partly filled, with Mg), which ranks 0.15 J/m² behind: electron barrier 1.60 eV, hole barrier 7.24 eV, dipole +2.10 eV and work of separation 0.42 J/m², with a bare work function of 3.21 eV for LaMg₂ and Mg–F nearest across (its joined cell's furthest atom, of F, moved 0.63 Å)"], "bonding": "shortest distance across 2.11 Å (Mg–F, the film's atom first); contacts within 1.17 times their covalent radii and 0.7 Å of both atoms' shortest: Mg–F 4.8 per nm² at 2.11 Å, La–Na 4.8 per nm² at 3.81 Å", "structure": {"cell_A": [[6.429, 0.0, 0.0], [0.0, 6.429, 0.0], [0.0, 0.0, 43.2]], "symbols": "Na F Na F Na F Na F Na F Na F Na F Na F Na F Na F Na F Na F Na F Na F Na F Na F Na F Na F Na F Na F Na F Na F Na F Na F Na F Na F Na F Na F Na F Na F Na F Na F La Mg Mg La Mg Mg La Mg Mg La Mg Mg La Mg Mg La Mg Mg", "substrate_atoms": 64, "positions_from_the_learned_potential_A": [[1.61, 1.6, 6.98], [0.0, 6.43, 6.94], [3.22, 3.22, 9.25], [1.61, 1.61, 9.26], [1.61, 1.61, 11.55], [0.0, 3.21, 11.55], [0.0, 0.0, 13.82], [1.61, 1.61, 13.82], [1.61, 1.61, 16.09], [3.21, 0.0, 16.09], [6.42, 0.0, 18.34], [1.62, 1.6, 18.42], [1.63, 1.61, 20.63], [6.42, 0.02, 20.7], [6.42, 6.41, 22.87], [1.63, 1.61, 23.16], [1.61, 4.82, 6.98], [0.0, 3.21, 6.94], [3.22, 0.0, 9.25], [1.61, 4.83, 9.26], [1.61, 4.82, 11.55], [0.0, 6.43, 11.55], [0.0, 3.21, 13.82], [1.61, 4.82, 13.82], [1.61, 4.82, 16.09], [3.21, 3.21, 16.09], [6.43, 3.21, 18.34], [1.61, 4.82, 18.43], [1.61, 4.82, 20.65], [6.42, 3.19, 20.7], [6.43, 3.24, 22.87], [1.53, 4.82, 23.03], [4.82, 1.6, 6.98], [3.22, 6.43, 6.94], [0.01, 3.22, 9.25], [4.83, 1.61, 9.26], [4.82, 1.61, 11.55], [3.21, 3.21, 11.55], [3.21, 0.0, 13.82], [4.82, 1.61, 13.82], [4.82, 1.61, 16.09], [6.43, 0.0, 16.09], [3.21, 6.42, 18.34], [4.81, 1.61, 18.42], [4.79, 1.61, 20.63], [3.21, 6.42, 20.81], [3.2, 6.29, 23.08], [4.78, 1.61, 23.16], [4.82, 4.82, 6.98], [3.22, 3.21, 6.94], [0.01, 0.0, 9.25], [4.83, 4.83, 9.26], [4.82, 4.82, 11.55], [3.21, 6.43, 11.55], [3.21, 3.21, 13.82], [4.82, 4.82, 13.82], [4.82, 4.82, 16.09], [6.43, 3.21, 16.09], [3.21, 3.22, 18.34], [4.82, 4.82, 18.43], [4.81, 4.82, 20.65], [3.21, 3.22, 20.81], [3.21, 3.35, 23.08], [4.89, 4.82, 23.05], [6.42, 1.6, 36.26], [3.2, 6.41, 35.51], [3.2, 3.21, 35.52], [6.42, 4.81, 34.52], [4.8, 1.6, 33.37], [1.61, 1.6, 33.36], [3.21, 4.81, 32.35], [6.42, 3.2, 31.29], [6.42, 6.42, 31.29], [3.2, 1.59, 30.21], [1.61, 4.81, 29.18], [4.8, 4.81, 29.18], [6.42, 1.6, 28.04], [3.21, 6.39, 27.03], [3.21, 3.24, 27.04], [6.42, 4.81, 26.1], [4.9, 1.61, 25.18], [1.52, 1.61, 25.18]], "relaxed_positions_A": [[1.61, 1.6, 6.98], [0.0, 6.43, 6.94], [3.22, 3.22, 9.25], [1.61, 1.61, 9.26], [1.61, 1.61, 11.55], [0.0, 3.21, 11.55], [0.0, 0.0, 13.82], [1.61, 1.61, 13.82], [1.61, 1.61, 16.09], [3.21, 0.0, 16.09], [6.43, 0.01, 18.38], [1.61, 1.61, 18.38], [1.63, 1.61, 20.7], [6.43, 0.03, 20.65], [6.44, 6.37, 22.91], [1.62, 1.61, 23.11], [1.61, 4.82, 6.98], [0.0, 3.21, 6.94], [3.22, 0.0, 9.25], [1.61, 4.83, 9.26], [1.61, 4.82, 11.55], [0.0, 6.43, 11.55], [0.0, 3.21, 13.82], [1.61, 4.82, 13.82], [1.61, 4.82, 16.09], [3.21, 3.21, 16.09], [6.43, 3.2, 18.38], [1.61, 4.82, 18.37], [1.62, 4.82, 20.63], [6.43, 3.18, 20.65], [6.44, 3.27, 22.91], [1.58, 4.82, 22.82], [4.82, 1.6, 6.98], [3.22, 6.43, 6.94], [0.01, 3.22, 9.25], [4.83, 1.61, 9.26], [4.82, 1.61, 11.55], [3.21, 3.21, 11.55], [3.21, 0.0, 13.82], [4.82, 1.61, 13.82], [4.82, 1.61, 16.09], [6.43, 0.0, 16.09], [3.22, 6.43, 18.39], [4.82, 1.61, 18.38], [4.81, 1.61, 20.7], [3.22, 6.44, 20.69], [3.22, 6.3, 23.08], [4.82, 1.61, 23.11], [4.82, 4.82, 6.98], [3.22, 3.21, 6.94], [0.01, 0.0, 9.25], [4.83, 4.83, 9.26], [4.82, 4.82, 11.55], [3.21, 6.43, 11.55], [3.21, 3.21, 13.82], [4.82, 4.82, 13.82], [4.82, 4.82, 16.09], [6.43, 3.21, 16.09], [3.22, 3.21, 18.39], [4.82, 4.82, 18.37], [4.82, 4.82, 20.63], [3.22, 3.2, 20.69], [3.22, 3.34, 23.08], [4.87, 4.82, 22.83], [6.4, 1.6, 36.46], [3.18, 6.42, 35.72], [3.18, 3.22, 35.73], [6.39, 4.82, 34.73], [4.78, 1.61, 33.57], [1.59, 1.61, 33.57], [3.18, 4.82, 32.55], [6.4, 3.21, 31.49], [6.4, 6.42, 31.49], [3.18, 1.6, 30.42], [1.61, 4.82, 29.37], [4.76, 4.82, 29.38], [6.4, 1.61, 28.17], [3.18, 6.41, 27.15], [3.18, 3.23, 27.15], [6.39, 4.82, 26.39], [4.89, 1.6, 25.22], [1.52, 1.6, 25.22]], "largest_force_eV_per_A": 0.068}, "run_times": ["structure search with the learned potential PET-MAD and D3 (82 atoms): 133 s on 16 vCPUs (AMD EPYC).", "r²SCAN+rVV10 potentials and edges of a bulk crystal in our DFT code (2 atoms): 4 s on 16 vCPUs (AMD EPYC).", "HSE06 band edges of a bulk crystal in our DFT code (2 atoms): 6 s on 16 vCPUs (AMD EPYC).", "r²SCAN+rVV10 relaxation of a slab in our DFT code, 3 runs (82 atoms): 967 to 3,643 s each on 16 vCPUs (AMD EPYC, Intel Xeon).", "r²SCAN+rVV10 single point of a slab in our DFT code, 7 runs (18 to 82 atoms): 21 to 165 s each on 16 vCPUs (AMD EPYC, Intel Xeon).", "r²SCAN+rVV10 relaxation of a slab in our DFT code, 5 runs (18 to 82 atoms): 25 to 167 s each on 16 vCPUs (AMD EPYC)."]}